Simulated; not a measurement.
{"material": "Pm-3m NbO(100) on P4/nmm NdOCl(001)", "family": "metals on semiconductors and insulators", "design": {"substrate": "NdOCl", "film": "NbO", "fit": 1}, "method": "One abrupt interface between two stoichiometric slabs in vacuum, at 0 K, with the film strained to the substrate. Indices are on the axes of each space group's standard setting. Each crystal was relaxed beforehand in r²SCAN+rVV10 in VASP. The learned potential PET-MAD ranked its faces and endings, and with D3 chose the arrangement, and but for magnetic metals and some other magnets set the film's thinning and inner displacements and each slab's far face, which DFT holds as they are. r²SCAN+rVV10 in our DFT code (PAW, 480 eV, dipole correction) relaxed up to 6 Å on each side of the interface, and the same atoms of each slab alone, for up to three pairs of endings. The values are those of the pair with the highest work of separation less the cost of its two cuts, which is the potential's less what the bare slabs gain in DFT. Band edges are those of the unstrained bulk crystals in HSE06, plus any spin–orbit shift from r²SCAN in VASP, lined up by the atoms' potentials in each slab's middle, and followed to the interface along any field there.", "check_against_measurements": {"summary": "The barriers were compared with published measurements on 249 pairs, whatever face was measured and with a pair's two barriers related by its measured gap, and were 0.45 eV off for electrons and 0.53 for holes (root mean square), with the largest misses on wide gaps. Their differences between two substrates under one metal beat predicting none, though for electrons only narrowly without the gaps of over 5 eV, but those between two metals on one substrate didn't: they were 0.44 eV off against 0.38, though 70% of those measured at 0.2 eV or more had the right sign. The works were compared with those of 62 pairs, mostly from liquid drops on ceramics or glass and then raised by 28% (the median by which the solid metals' calculated surface energies exceed their liquids' measured surface tensions), and were 0.76 J/m² too high on average, most of all on nitrides, SiC and diamond, and their differences were worse than predicting none (1.04 against 0.54 J/m²). The dipole is unchecked. Where two metals' barriers were calculated to differ by 0.65 eV or more, the measured difference was typically a third of that, so a ranking of metals is the calculation's, and may not hold in real contacts. The 25 electron barriers that were calculated at 0.6 eV or less, with 1.5 eV or more for holes, were 0.5 eV too low on average. About a fifth of the library was added after this comparison: most of its magnets, ordered alloys and semimetals, every crystal of over 24 atoms, and those with Pr, Nd or a noble gas. Eleven electron barriers with those metals, seven of them Cr's, were then 0.77 eV off, or 0.43 without Cr on BN, which was 2.2 eV too low. Three more were stopped unfinished.", "properties": {"electron barrier": {"bar": "missed, with an error in a change of substrate of 0.63 eV, against a bar of 0.40 and 1.31 for predicting no change", "least_change_taken_as_resolved": "0.65 eV"}, "hole barrier": {"bar": "missed, with an error in a change of substrate of 0.80 eV, against a bar of 0.40 and 1.71 for predicting no change", "least_change_taken_as_resolved": "0.8 eV"}}, "failed": {"a barrier's change between two metals on one substrate": "an error of 0.44 eV, against a bar of 0.40 and 0.38 for predicting no change", "work of separation": "an error in a change of 1.04 J/m², against a bar of 0.45 and 0.54 for predicting no change"}}, "warnings": ["The 4f electrons of Nd are held in the core, as for a trivalent atom, by pslibrary's PAW files with an added f projector that was set by agreement with VASP.", "In real NdOCl, 4f levels can lie inside this gap, which may then be narrower by half an eV or more, and neither code has them.", "Nothing tests how far the two crystals would react in time, or whether this interface could be grown. Other faces, endings or oxygen contents can give very different values."], "caution": "Some of these results are doubtful; see the notes after them.", "substrate": {"formula": "NdOCl", "space_group": "P4/nmm", "lattice_lengths_A": [4.031, 4.031, 6.765], "face": "(001)", "cells_in_the_ending": 1, "outer_planes_before_relaxing": "Cl, Nd at 1.3 Å, O₂ at 2.5 Å", "on_the_relaxed_bare_face": "each element's outermost atom lies at a depth of 0.0 Å for Cl, 1.4 Å for Nd and 2.6 Å for O", "hse06_gap_eV": 5.94, "r2scan_rvv10_gap_without_spin_orbit_coupling_eV": 5.06, "spin_orbit_coupling_included": true, "bare_ionisation_energy_eV": 8.0, "bare_electron_affinity_eV": 2.06}, "film": {"formula": "NbO", "space_group": "Pm-3m", "lattice_lengths_A": [4.208, 4.208, 4.208], "face": "(100)", "cells_in_the_ending": 1, "outer_planes_before_relaxing": "NbO₂, Nb₂O at 2.1 Å", "on_the_relaxed_bare_face": "each element's outermost atom lies at a depth of 0.0 Å for O and 0.1 Å for Nb", "note": "The lattice lengths are the unstrained crystal's, and the bare levels the strained film's.", "bare_work_function_eV": 2.7}, "fit": "1 cell of NbO(100) on 1 of NdOCl(001), with [001] along [100], in 16.3 Å² and 36 atoms; the film is strained by −4.2% and −4.2% in the plane and +1.9% along its normal", "values": {"electron_barrier_eV": 0.22, "hole_barrier_eV": 5.72, "work_of_separation_J_per_m2": 0.63, "shortest_distance_across_A": 2.75, "interface_dipole_eV": 0.42}, "standard_errors": {"electron_barrier_eV": 0.2, "hole_barrier_eV": 0.2, "interface_dipole_eV": 0.2}, "definitions": {"electron_barrier_eV": "The substrate's conduction edge less the Fermi level.", "hole_barrier_eV": "The Fermi level less the substrate's valence edge.", "work_of_separation_J_per_m2": "The energy to part the interface into two relaxed slabs, with the film still strained.", "shortest_distance_across_A": "The shortest distance between an atom of the substrate and one of the film.", "interface_dipole_eV": "How far joining raises the film's levels against the substrate's, from where a common vacuum level puts them.", "standard_errors": "Rough allowances for tied endings, a field in a slab, charge in r²SCAN's bands or a semimetal's gap on the k-mesh. They aren't statistical, and leave out the method's own error."}, "search": ["the learned potential PET-MAD, with D3's dispersion, relaxed 32 placings of 2 pairs of endings, and has a work of separation of 0.87 J/m² for this one", "NdOCl ends, before relaxing and in one cell of its face, in Cl, Nd at 1.3 Å, O₂ at 2.5 Å", "NbO ends, before relaxing and in one cell of its face, in NbO₂, Nb₂O at 2.1 Å", "the potential has no spin, and was given La in place of Nd"], "other_endings": ["in the same DFT with NbO ending in Nb₂O, NbO₂ at 2.1 Å, which ranks 0.15 J/m² behind: electron barrier 0.92 eV, hole barrier 5.02 eV, dipole +0.10 eV and work of separation 0.50 J/m², with a bare work function of 3.09 eV for NbO and Nb–Cl nearest across (its joined cell's furthest atom, of O, moved 0.67 Å)"], "bonding": "shortest distance across 2.75 Å (Nb–Cl, the film's atom first); contacts within 1.17 times their covalent radii and 0.7 Å of both atoms' shortest: Nb–Cl 6.2 per nm² at 2.75 Å", "structure": {"cell_A": [[4.031, 0.0, 0.0], [0.0, 4.031, 0.0], [0.0, 0.0, 46.08]], "symbols": "Cl Nd O O Nd Cl Cl Nd O O Nd Cl Cl Nd O O Nd Cl Nb Nb O Nb O O Nb Nb O Nb O O Nb Nb O Nb O O", "substrate_atoms": 18, "positions_from_the_learned_potential_A": [[2.02, 0.0, 6.56], [0.0, 2.02, 8.0], [0.0, 0.0, 9.24], [2.02, 2.02, 9.24], [2.02, 0.0, 10.48], [0.0, 2.02, 11.87], [2.02, 0.0, 13.6], [0.0, 2.02, 14.93], [0.0, 0.0, 16.12], [2.02, 2.02, 16.12], [2.02, 0.0, 17.31], [0.0, 2.02, 18.64], [2.02, 0.0, 20.37], [0.0, 2.02, 21.7], [0.01, 0.0, 22.98], [2.02, 2.01, 22.98], [2.02, 0.0, 24.19], [0.0, 2.01, 25.54], [4.01, 4.03, 38.8], [2.0, 2.02, 38.8], [2.0, 0.0, 39.52], [4.02, 2.02, 36.84], [2.0, 2.02, 36.68], [4.01, 0.0, 36.68], [4.02, 4.03, 34.53], [2.0, 2.02, 34.53], [2.0, 0.0, 34.57], [4.02, 2.02, 32.51], [2.0, 2.02, 32.4], [4.01, 0.0, 32.4], [4.02, 4.03, 30.16], [2.0, 2.02, 30.17], [2.0, 0.0, 30.44], [4.02, 2.02, 28.19], [2.0, 2.02, 28.1], [4.01, 0.0, 28.09]], "relaxed_positions_A": [[2.02, 0.0, 6.56], [0.0, 2.02, 8.0], [0.0, 0.0, 9.24], [2.02, 2.02, 9.24], [2.02, 0.0, 10.48], [0.0, 2.02, 11.87], [2.02, 0.0, 13.6], [0.0, 2.02, 14.93], [0.0, 0.0, 16.12], [2.02, 2.02, 16.12], [2.02, 0.0, 17.31], [0.0, 2.02, 18.64], [2.02, 0.0, 20.37], [-0.0, 2.02, 21.71], [-0.0, -0.0, 22.89], [2.02, 2.02, 22.89], [2.02, -0.0, 24.08], [-0.0, 2.02, 25.41], [4.01, 4.03, 38.78], [2.0, 2.02, 38.78], [2.0, 0.01, 39.51], [4.02, 2.02, 36.82], [2.0, 2.02, 36.67], [4.01, 0.01, 36.67], [4.02, 4.03, 34.51], [2.0, 2.02, 34.51], [2.0, 0.01, 34.56], [4.02, 2.02, 32.45], [2.0, 2.02, 32.36], [4.02, 0.0, 32.36], [4.02, 4.03, 30.12], [2.0, 2.02, 30.12], [2.0, 0.0, 30.36], [4.02, 2.02, 28.16], [2.0, 2.02, 28.06], [4.02, 0.0, 28.06]], "largest_force_eV_per_A": 0.01}, "notes_on_the_results": {"known_limit": "Against measurements of liquid metals on crystals with a gap, this method's works of separation did worse than predicting no change. They are those of ideal, clean faces, and can be many times the measured ones, above all on diamond, SiC and nitrides. ", "warnings": ["The Fermi level has reached r²SCAN's own conduction band, whose carriers hold it back, so the barriers are less sure. The edges are read just behind the relaxed atoms."]}, "run_times": ["structure search with the learned potential PET-MAD and D3 (36 atoms): 152 s on 16 vCPUs (AMD EPYC).", "r²SCAN+rVV10 potentials and edges of a bulk crystal in our DFT code (6 atoms): 5 s on 16 vCPUs (AMD EPYC).", "HSE06 band edges of a bulk crystal in our DFT code (6 atoms): 30 s on 16 vCPUs (Intel Xeon).", "r²SCAN+rVV10 relaxation of a slab in our DFT code, 5 runs (18 to 36 atoms): 22 to 342 s each on 16 vCPUs (AMD EPYC, Intel Xeon).", "r²SCAN+rVV10 single point of a slab in our DFT code, 5 runs (18 to 36 atoms): 15 to 71 s each on 16 vCPUs (AMD EPYC, Intel Xeon)."]}